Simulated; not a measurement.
{"property": "nucleation of a metal on a surface: a small cluster, flat against heaped", "metal": "In", "atoms": 6, "substrate": "bare ZrN(100)", "series": ["In clusters on bare ZrN(100), by the number of atoms", "Clusters of 6 atoms on bare ZrN(100), by the metal", "Clusters of 6 In atoms, by the substrate"], "slab": "The slab was cut from the bulk crystal, with 4 atomic layers. The lowest 2 are held at the bulk's places. Its cell has 104 atoms. ", "method": "Plane-wave PAW DFT, with a dipole correction, a 3×3 k-mesh and 0.15 eV of Gaussian smearing, from which the energies are extrapolated to none. r²SCAN+rVV10 (cutoff 510 eV) chose the structures. RPBE (510 eV) and PBEsol (510 eV) relaxed those again wherever they give a value, with no wider search. All are on r²SCAN+rVV10's lattice. In the DFT code each final energy had a search for lower electronic states with collinear spins, which doesn't try every magnetic order. There is no spin–orbit, zero-point or thermal term, and no vibrations were calculated. The free atom is in each method's lowest state, which needn't be the real atom's.", "search": "The learned potentials PET-MAD-S v1.6.0 and PET-OMat-S v1.0.0 (with D3) and a third one relaxed 490 random, grown and altered starts, and any that split or came within 4.3 Å of its periodic image was dropped. r²SCAN+rVV10 at 450 eV on a 2×2 k-mesh shifted off Γ began to relax 22 of their low structures, and went on with 5, of which 3 had the full settings. A potential also chose some of the relaxations' steps, but every structure here ends on DFT's own forces (at most 0.06 eV/Å, or 0.08 in the other relaxed methods).", "definitions": "A cluster is heaped if an atom sits on top of others, or stands over 1.2 Å above one and clearly further from the slab, so an upright one counts. Any other is called flat, and can be tilted, puckered or even three-dimensional. Either may be a saddle. One under which a bond of the slab has parted counts apart, as reacted. Reactions, alloying and defects weren't searched for. But for their difference, the energies are of the lower of flat and heaped, and a positive binding is a gain.", "known_errors": "This method missed our own marks against measurements. In r²SCAN+rVV10, dimers' binding on metals had a median error of 47% (0.09 eV; always guessing the measured median gives 34%), too strong in 6 of 14, with the right sign in 10 of 11 changes over 0.1 eV. Lone atoms' binding, nearly all on metals, had a median error of 26% (0.53 eV; always guessing the measured median gives 15%), too strong in 21 of 26, with the right sign in 48 of 62 changes over 0.1 eV. Whether the flat cluster of six is the lower gave the observed wetting in 50 of 59 pairs, and wrongly said 'wets' in 9 and 'does not wet' in 0, while guessing that metals alone are wetted gets 50. No nitride, silica or passivated face was among these. A search of twice the effort from another seed, on 25 random pairs of this sort, ended over 0.1 eV lower for 8 of 129 structures and as much higher for 1 (by at most 1.2 eV, or 11% of that one's binding against free atoms). It found 6 forms that the first hadn't, and missed 3. With a denser mesh (and a metal one layer thicker) or a wider sheet, the binding per atom of 12 clusters of four against free atoms moved by at most 0.09 eV (2%). Heaped less flat moved by at most 0.11 eV (10% of its mean size), but for one case whose new search missed the lowest heap, by 2.0 eV.", "doubts": ["Some of these results are doubtful; see the notes after them."], "energies_eV": {"heaped less flat, for the whole cluster (positive if flat is lower)": {"r²SCAN+rVV10": 0.6, "RPBE": 0.37, "PBEsol": 0.59}, "binding per atom, against lone adatoms": {"r²SCAN+rVV10": 0.27, "RPBE": 0.35, "PBEsol": 0.44}, "binding of the last atom, against a lone adatom": {"r²SCAN+rVV10": 0.28, "RPBE": 0.41, "PBEsol": 0.55}, "binding per atom, against free atoms": {"r²SCAN+rVV10": 2.87, "RPBE": 1.96, "PBEsol": 2.8}, "binding against two clusters, of 4 and 2 atoms": {"r²SCAN+rVV10": -0.2, "RPBE": -0.01, "PBEsol": 0.13}, "binding against two clusters, of 3 and 3 atoms": {"r²SCAN+rVV10": 0.16, "RPBE": 0.34, "PBEsol": 0.56}}, "agreement_on_the_sign": {"heaped less flat, for the whole cluster (positive if flat is lower)": "all 3 methods agree", "binding per atom, against lone adatoms": "all 3 methods agree"}, "structures_in_r²SCAN+rVV10": {"surface_cell_ang": [[11.67, 0.0], [0.0, 11.67]], "flat": {"shape": "planar", "raised_atoms": 0, "distances_between_neighbours_ang": [3.19, 3.25, 3.25, 3.27, 3.27, 3.27, 3.27], "each_atom's_nearest_in_the_slab_ang": ["N 2.44", "N 2.42", "N 2.44", "N 2.41", "N 2.41", "N 2.42"], "heights_over_the_clean_slab's_highest_atom_but_H_ang": [2.29, 2.28, 2.29, 2.26, 2.26, 2.29], "largest_move_of_a_slab_atom_but_H_ang": 0.16, "bader_charge_e": -0.84, "atoms'_Hirshfeld_moments_muB": [0.0, 0.0, 0.0, 0.0, 0.0, 0.0], "moment_of_the_cell_muB": 0.0, "work_function_eV": 3.58, "binding_within_the_cluster_lifted_off_and_frozen_eV": 7.87, "binding_of_that_frozen_cluster_to_the_slab_eV": 9.35, "distance_to_its_periodic_image_ang": 4.5, "atoms_from_its_middle_ang": ["In -1.33 0.88 0.01", "In -0.46 -3.62 0.01", "In 1.33 -0.88 0.01", "In -3.16 -1.82 -0.02", "In 3.16 1.82 -0.02", "In 0.46 3.62 0.01"], "nearest_slab_atoms_ang": ["N 3.13 1.80 -2.43", "N -3.13 -1.80 -2.43", "N -0.46 -3.58 -2.42", "N 0.46 3.58 -2.41", "N -1.35 0.90 -2.42", "N 1.35 -0.90 -2.42", "Zr 0.00 -5.83 -2.26", "Zr -5.40 -2.25 -2.35", "Zr 5.40 2.25 -2.35", "Zr 0.89 1.34 -2.33", "Zr -0.89 -1.34 -2.33", "Zr 2.71 4.08 -2.35", "Zr -2.71 -4.08 -2.35", "Zr -3.62 0.47 -2.33", "Zr 3.62 -0.47 -2.33", "Zr -1.83 3.16 -2.32", "Zr 1.83 -3.16 -2.32"]}, "heaped": {"shape": "three-dimensional", "raised_atoms": 1, "distances_between_neighbours_ang": [2.9, 2.95, 3.03, 3.05, 3.06, 3.31, 3.4, 3.49, 3.84], "each_atom's_nearest_in_the_slab_ang": ["Zr 3.96", "N 2.46", "N 2.39", "N 2.48", "N 2.45", "N 2.49"], "heights_over_the_clean_slab's_highest_atom_but_H_ang": [3.95, 2.31, 2.24, 2.32, 2.3, 2.34], "largest_move_of_a_slab_atom_but_H_ang": 0.16, "bader_charge_e": -0.95, "atoms'_Hirshfeld_moments_muB": [0.0, 0.0, 0.0, 0.0, 0.0, 0.0], "moment_of_the_cell_muB": 0.0, "work_function_eV": 3.86, "binding_within_the_cluster_lifted_off_and_frozen_eV": 8.05, "binding_of_that_frozen_cluster_to_the_slab_eV": 8.57, "distance_to_its_periodic_image_ang": 4.4, "atoms_from_its_middle_ang": ["In -0.72 0.36 1.38", "In 1.66 0.56 -0.27", "In 4.16 -1.22 -0.34", "In -1.54 2.67 -0.26", "In -3.22 -0.19 -0.28", "In -0.35 -2.18 -0.23"], "nearest_slab_atoms_ang": ["N 4.09 -1.12 -2.72", "N -3.04 -0.21 -2.72", "N 1.40 0.67 -2.71", "N -1.26 2.44 -2.71", "N -0.40 -1.99 -2.72", "Zr -5.32 -0.66 -2.56", "Zr -1.75 4.73 -2.62", "Zr 3.69 1.15 -2.62", "Zr 4.56 -3.39 -2.65", "Zr -3.58 2.06 -2.64", "Zr 0.06 -4.29 -2.62", "Zr 1.87 -1.64 -2.63", "Zr -0.83 0.23 -2.58", "Zr -2.65 -2.50 -2.64"]}}, "lone_adatom": {"binding_against_the_free_atom_eV": {"r²SCAN+rVV10": 2.6, "RPBE": 1.61, "PBEsol": 2.36}, "in_r²SCAN+rVV10": {"each_atom's_nearest_in_the_slab_ang": ["N 2.32"], "heights_over_the_clean_slab's_highest_atom_but_H_ang": [2.15], "largest_move_of_a_slab_atom_but_H_ang": 0.17, "bader_charge_e": -0.47, "atoms'_Hirshfeld_moments_muB": [0.0], "moment_of_the_cell_muB": 0.0, "work_function_eV": 3.06}}, "free_atom's_unpaired_electrons": {"r²SCAN+rVV10": 1.0, "RPBE": 1.0, "PBEsol": 1.0}, "clean_slab_in_r²SCAN+rVV10": {"work_function_eV": 2.29}, "other_runs": "Those of the lone adatom, the clean slab and the other references are in this pair's record of two atoms, and each smaller cluster's in its own.", "notes_on_the_results": {"doubts": ["The program questioned the state or energy of the heaped cluster of 5 in r²SCAN+rVV10 (density_in_vacuum), the heaped cluster of 5 in RPBE (density_in_vacuum), the heaped cluster in r²SCAN+rVV10 (density_in_vacuum) and the heaped cluster in RPBE (density_in_vacuum)."]}, "run_times": ["relaxations with a learned potential, and not DFT, 5 runs (110 atoms): 1 to 11 s each on one shared H100.", "search for a cluster's structures on the learned potential PET-MAD-S v1.6.0 (110 atoms): 486 s on 8 vCPUs (AMD EPYC).", "search for a cluster's structures on the learned potential PET-OMat-S v1.0.0 (110 atoms): 361 s on 8 vCPUs (Intel Xeon).", "r²SCAN+rVV10 points of a first look at a cluster, in the DFT code, 8 runs (110 atoms): 103 to 207 s each on 8 vCPUs (AMD EPYC, AMD EPYC 9755, Intel Xeon).", "r²SCAN+rVV10 points of a first look at a cluster (first steps chosen on PET-MAD-S v1.6.0, corrected to them), in the DFT code, 7 runs (110 atoms): 136 to 194 s each on 8 vCPUs (AMD EPYC, AMD EPYC 9755, Intel Xeon).", "r²SCAN+rVV10 points of a first look at a cluster (first steps chosen on PET-OMat-S v1.0.0, corrected to them), in the DFT code, 7 runs (110 atoms): 102 to 440 s each on 8 vCPUs (AMD EPYC, AMD EPYC 9755, Intel Xeon).", "r²SCAN+rVV10 points that relax a cluster (first steps chosen on PET-OMat-S v1.0.0, corrected to them), in the DFT code, 2 runs (110 atoms): 201 to 241 s each on 8 vCPUs (AMD EPYC, Intel Xeon).", "r²SCAN+rVV10 points that relax a cluster (first steps chosen on PET-MAD-S v1.6.0, corrected to them), in the DFT code (110 atoms): 188 s on 8 vCPUs (AMD EPYC).", "r²SCAN+rVV10 points that relax a cluster, with the search for lower states (first steps chosen on PET-OMat-S v1.0.0, corrected to them), in the DFT code (110 atoms): 892 s on 32 vCPUs (AMD EPYC).", "r²SCAN+rVV10 points that relax a cluster, with the search for lower states, in the DFT code, 2 runs (110 atoms): 1,157 to 1,963 s each on 32 vCPUs (AMD EPYC, Intel Xeon).", "RPBE points that relax a cluster, with the search for lower states (first steps chosen on PET-OMat-S v1.0.0, corrected to them), in the DFT code (110 atoms): 373 s on 32 vCPUs (AMD EPYC).", "PBEsol points that relax a cluster, with the search for lower states (first steps chosen on PET-OMat-S v1.0.0, corrected to them), in the DFT code (110 atoms): 520 s on 32 vCPUs (AMD EPYC).", "r²SCAN+rVV10 single points of a cluster lifted off its slab, with the search for lower states, in the DFT code, 2 runs (6 atoms): 274 to 638 s each on 8 vCPUs (AMD EPYC, Intel Xeon).", "RPBE points that relax a cluster, with the search for lower states, in the DFT code (110 atoms): 330 s on 32 vCPUs (AMD EPYC).", "PBEsol points that relax a cluster, with the search for lower states, in the DFT code (110 atoms): 300 s on 32 vCPUs (AMD EPYC)."]}